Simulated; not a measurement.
{"formula": "Mn2Co5Ga3", "space_group": "R-3m", "property": "magnetic ground state among collinear orders", "method": {"name": "r²SCAN", "program": "dft", "known_error": "On metals of V to Ni other than oxides and halides in our tests, it told rightly whether a magnet has a net moment or is an antiferromagnet in 82 of 96, made strong magnets' net moments 14% too large on average, and gave moments to 13 of 22 that have no magnetic order. Its competing phases and elements may have used any of our builds. Put on one zero, their energies agreed within 0.13 meV per atom in nine of ten, but about one magnetic run in fifty ended in another state."}, "notes": ["The moments are spins alone, and a site's is that within a sphere whose radius is about 0.4 of its atom's shortest bond.", "A label such as Mn1 counts that element's sites, in the structure's order.", "Plain r²SCAN's moments in the antiferromagnetic metals that we tested were about right where the measured ones are large, but 1 to 2 μB too high where those are about 2 μB or less. Plain r²SCAN also gives moments, small or large, to many metals that have no magnetic order."], "caution": "Some of these results are doubtful; see the notes after them.", "structure": {"cell": {"a": 4.031, "c": 49.506}, "sites": [["Mn", "6c", 0, 0, 0.0996], ["Mn", "6c", 0, 0, 0.2989], ["Co", "6c", 0, 0, 0.0497], ["Co", "6c", 0, 0, 0.1505], ["Co", "6c", 0, 0, 0.25], ["Co", "6c", 0, 0, 0.3492], ["Co", "6c", 0, 0, 0.4509], ["Ga", "3a", 0, 0, 0], ["Ga", "3b", 0, 0, 0.5], ["Ga", "6c", 0, 0, 0.2015], ["Ga", "6c", 0, 0, 0.4002]], "relaxed_in": "r²SCAN", "starting_structure": "a guess, made by putting other elements into another crystal's structure, and relaxing or resizing it with learned potentials"}, "values": {"magnetic_order": "antiferromagnetic", "kind_of_order_is_decided_in_this_method": false, "net_moment_μB_per_formula_unit": 0.0, "site_moments_μB": {"Mn1": [3.17, -3.17], "Mn2": [3.12, -3.12], "Co1": [1.1, -1.1], "Co2": [0.56, -0.56], "Co3": [1.03, -1.03], "Co4": [1.09, -1.09], "Co5": [0.92, -0.92], "Ga3": [0.04, -0.04], "Ga4": [0.08, -0.08]}, "list_of_orders": [{"order": "spins opposed in none of the Co1–Mn1 pairs at 2.45 Å, none of the Co4–Mn2 pairs at 2.46 Å and all of the Mn1–Mn1 pairs at 7.04 Å", "energy_meV_per_magnetic_atom": -3.5}, {"order": "parallel spins", "energy_meV_per_magnetic_atom": 0}, {"order": "the ground state's order (spins opposed in none of the Co1–Mn1 pairs at 2.45 Å, 1/4 of the Co4–Mn2 pairs at 2.46 Å and all of the Mn1–Mn1 pairs at 7.04 Å)", "energy_meV_per_magnetic_atom": 0.7}, {"order": "spins opposed in all of the Co1–Mn1 pairs at 2.45 Å, none of the Co4–Mn2 pairs at 2.46 Å and all of the Mn1–Mn1 pairs at 7.04 Å", "energy_meV_per_magnetic_atom": 12.3}]}, "ground_state": {"method": "r²SCAN", "program": "dft", "energy_above_hull_meV_per_atom": 0}, "notes_on_the_results": {"notes": ["By their coarse meshes of k-points, the list's energies can be several meV off.", "The magnetic order is undecided, since the lowest states are too close to rank with confidence. One of them has a net moment of 4.5 μB per formula unit, and the values are for another. Spins are parallel out to 2.47 Å, and opposed in all of the Co4–Mn2 pairs at 2.49 Å and in none of the Co5–Mn1 pairs at 2.49 Å.", "This is the lowest state found from 51 collinear starts. The list's distances and energies, per Mn or Co atom, are from rougher runs with fewer k-points, on the structure relaxed from parallel spins. With the two compared states relaxed and with the full k-points, this state lies 4.6 meV per Mn or Co atom below parallel spins. The order that is lowest in the list ends 0.8 meV per Mn or Co atom above this one. The list leaves out further states, from +3.8 up."]}}